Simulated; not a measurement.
{"formula": "Sr3Ir7Zn2", "space_group": "R-3m", "property": "plasma frequency and Fermi velocity", "method": {"name": "r²SCAN", "program": "The DFT code and BoltzTraP2 26.3.1", "known_error": "In our tests on 28 metals, its plasma frequencies missed the measured ones by 13% in the median and were mostly too high, most of all in the magnets Fe and FeSn, at 1.7 and 2.6 times the measured."}, "notes": ["BoltzTraP2 interpolated the bands from 826 irreducible k-points. The sums over the Fermi surface are at 300 K, without spin–orbit coupling. The plasma frequency is Drude's, unscreened. All electrons are taken to have one mean free path λ, which isn't calculated. Correlations that make electrons heavier are left out.", "These are the figures of the magnetic order that is given, and can change much with that order."], "caution": "The crystal's structure or ground state is in some doubt; see the notes after the results.", "structure": {"cell": {"a": 5.453, "c": 25.41}, "sites": [["Sr", "3a", 0, 0, 0], ["Sr", "6c", 0, 0, 0.1406], ["Ir", "3b", 0, 0, 0.5], ["Ir", "18h", 0.1635, 0.8365, 0.2515], ["Zn", "6c", 0, 0, 0.3352]], "relaxed_in": "r²SCAN", "starting_structure": "a guess, made by putting other elements into another crystal's structure, and relaxing or resizing it with learned potentials"}, "values": {"plasma_frequency_eV": 2.54, "rms_fermi_velocity_1e5_m_per_s": 2.58, "resistivity_times_mean_free_path_1e-16_ohm_m2": 22.4, "lowest_plasma_frequency_eV": 0.98, "highest_plasma_frequency_eV": 3.03, "resistivity_times_mean_free_path_along_best_axis_1e-16_ohm_m2": 16.0, "resistivity_times_mean_free_path_along_worst_axis_1e-16_ohm_m2": 107, "spin_polarisation_of_current_percent": 21}, "ground_state": {"method": "r²SCAN", "program": "dft", "energy_above_hull_meV_per_atom": 0, "magnetic_order": "ferromagnetic", "kind_of_order_is_decided_in_this_method": false}, "notes_on_the_results": {"notes": ["The plasma frequency is 3.03 eV in the ab plane and 0.98 along c, with a root mean square of 2.54.", "The resistivity times λ is 16.0 × 10⁻¹⁶ Ω m² in the ab plane and 107 along c, with a harmonic mean of 22.4.", "The mean plasma frequency is 1.97 eV for the majority spin and 1.59 eV for the minority spin, which add in squares. In these sums the two spins have 0.24 and 0.44 states per eV and atom, with root-mean-square velocities of 3.38 and 2.01 × 10⁵ m/s. With one relaxation time, the current's spin polarisation is 21%, in favour of the majority spin.", "The remaining notes are on the crystal's structure and ground state.", "The magnetic order is undecided, since the lowest states are too close to rank with confidence. DFT often gives a metal weak moments that the real one lacks, so this one's may not be real.", "The moments vanish in a run with spin–orbit coupling, so the magnetic order that is given may exist only without it."]}, "run_times": {"this_property": ["r²SCAN single point with band energies, 8 runs (12 atoms, 500 k-points, spin-polarised): from 23 s (bands at 48 k-points) to 57 s (bands at 320 k-points) on 16 vCPUs (AMD EPYC), summing to 5.5 min.", "BoltzTraP2, band interpolation and Boltzmann transport, 4 runs (12 atoms, 26 bands): from 4 s (48 irreducible k-points) to 9 s (826 irreducible k-points) on 4 vCPUs (AMD EPYC), summing to 25 s.", "Together these used 90 vCPU-minutes."]}}